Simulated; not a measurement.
{"formula": "ZnGaCr4S8", "space_group": "F-43m", "property": "Bader charges", "method": {"name": "r²SCAN, with Bader's analysis of the density", "program": "our DFT code", "known_error": "In our tests on over 100 crystals, our DFT code's and VASP's mean charges of an element differed by 0.01 e in the median, and by about 0.3 e at most, in perchlorates, where our DFT code's match a calculation with all the electrons."}, "notes": ["A Bader charge is not an oxidation state: in a salt it's usually smaller, and in an alloy it also counts how the atoms share the space.", "Our own script averages the atoms' charges, and gives any maximum of the density on a bond between two like atoms of a non-metal or metalloid to those atoms.", "Electrons between the atoms, as in an electride, count as an atom's unless the density has a maximum there.", "The remaining notes are on the crystal's structure and ground state.", "Without a U, r²SCAN can turn an insulating sulfide or selenide with moments into a metal, as r²SCAN did GaV₄S₈ in our tests, though most such metals had no gap in HSE06 either.", "r²SCAN can give a metal moments that are too large, or that the real one lacks, and can choose the wrong order."], "structure": {"cell": {"a": 10.022}, "sites": [["Zn", "4a", 0, 0, 0], ["Ga", "4c", 0.25, 0.25, 0.25], ["Cr", "16e", 0.6268, 0.6268, 0.6268], ["S", "16e", 0.3837, 0.3837, 0.3837], ["S", "16e", 0.866, 0.866, 0.866]], "relaxed_in": "r²SCAN", "starting_structure": "a guess, made by putting other elements into another crystal's structure, and relaxing or resizing it with learned potentials"}, "values": {"mean_charges_e": {"Zn": 0.96, "Ga": 1.26, "Cr": 1.4, "S": -0.98}, "mean_basin_volumes_Å3": {"Zn": 13.4, "Ga": 13.6, "Cr": 9.8, "S": 23.2}}, "ground_state": {"method": "r²SCAN", "program": "our DFT code", "energy_above_hull_meV_per_atom": 17, "magnetic_order": "ferromagnetic"}, "notes_on_the_results": {"notes": ["The remaining notes are on the crystal's structure and ground state.", "The ground state's Fermi level lies about 1.3 eV above a gap of about 0.4 eV, with 1 electron between them for every 14 atoms."]}, "run_times": {"this_property": ["Our DFT code, r²SCAN single point with Bader charges (14 atoms, 432 k-points, spin-polarised): 21 s on 16 vCPUs (AMD EPYC)."]}}